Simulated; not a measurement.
{"formula": "RbInAs", "space_group": "C2/m", "property": "band gap", "method": {"name": "HSE06, without phonons or spin–orbit coupling, but for the values that name the coupling", "program": "dft", "known_error": "In our tests on 27 semiconductors to which it gave under 1 eV, HSE06 missed the measured gap by 0.2 eV on average."}, "notes": ["HSE06's band edges were sought on its k-mesh, at points where the ground state's bands lie at or near their edges, and where its own levels pointed to a narrower gap. So a place that symmetry doesn't fix is usually taken from those bands, and is only rough.", "Coordinates of k are in the reciprocal axes of the conventional cell."], "values": {"band_gap_eV": 0.91, "gap_type": "indirect", "valence_top_at": "near k = (1, 0.04, 0)", "conduction_bottom_at": "near k = (0.58, 0, −0.17)", "least_direct_gap_eV": 1.2, "least_direct_gap_at": "near k = (0.73, 0, −0.15)", "band_gap_with_spin_orbit_eV": 0.9}, "structure": {"cell": {"a": 11.348, "b": 4.367, "c": 8.016, "beta": 100.26}, "sites": [["Rb", "4i", 0.1182, 0, 0.3326], ["In", "4i", 0.3791, 0, 0.0455], ["As", "4i", 0.1826, 0, 0.7855]], "relaxed_in": "r²SCAN+rVV10", "starting_structure": "a guess, made by putting other elements into another crystal's structure, and relaxing or resizing it with learned potentials"}, "ground_state": {"method": "r²SCAN+rVV10", "program": "dft", "energy_above_hull_meV_per_atom": 0, "band_gap_eV": 0.67, "magnetic_order": "none"}, "notes_on_the_results": {"notes": ["At their nearest, the two edges' k-points lie 0.30 Å⁻¹ apart.", "The gap with spin–orbit coupling is HSE06's, less the 0.01 eV that the coupling takes from the gap in r²SCAN on this structure."]}, "run_times": {"this_property": ["HSE06 single point with band energies (6 atoms, 72 k-points, bands at 6 k-points): 18 s on 16 vCPUs (Intel Xeon).", "r²SCAN single point, 2 runs (6 atoms): 7 s (48 k-points) and 13 s (200 k-points) on 4 vCPUs (Intel Xeon).", "r²SCAN single point with band energies (6 atoms, 120 k-points, bands at 165 k-points): 6 s on 16 vCPUs (AMD EPYC).", "r²SCAN single point with band energies, 2 runs (6 atoms, 120 k-points): 7 s (bands at 34 k-points) and 7 s (bands at 26 k-points) on 4 vCPUs (AMD EPYC).", "r²SCAN+SOC single point with band energies (6 atoms, 72 k-points, with a search for the band edges over many further k-points): 8 s on 16 vCPUs (Intel Xeon).", "Together these used 11 vCPU-minutes.", "Of these, the runs added for a study of the band edges with spin–orbit coupling (methods run: r²SCAN, r²SCAN+SOC) used 6.0 vCPU-minutes.", "A calculation may also rest on runs that weren't added for it."]}}